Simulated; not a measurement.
{"series": "Diffusion of Li along interfaces of Rh (fcc)", "what_changes": "the liner or cap", "about": "These values are gathered from the members' own records, and the series may have further members that aren't given here. A pair of members is compared in the methods that have both. The methods disagree on it if two put it in opposite orders, each by more than any stated margin, and it's otherwise too close to tell if one is within that margin. Signs are counted likewise. A percentage is null where the mean size is within the margin. Agreement between methods doesn't show that they're right.", "quantities": [{"quantity": "activation energy in the easiest direction, in eV"}, {"quantity": "segregation energy of the lowest state, in eV (negative where it's bound)", "methods_and_checks": ["r²SCAN forms and saddles in the DFT code, from a learned potential's search, with the other methods as single points on those structures, scaled to their own lattices. They're at 0 K, with one defect in a small periodic cell. Each activation energy counts from the lowest state in its own cell, so an interface that binds the mover can have a higher one than the crystal and still carry more. H, B, C, N and O were made to travel only as interstitials. Guests weren't tried inside the liner or cap. This sort missed its lab check, of activation energies along wires' interfaces. Differences between liners or caps were off by 0.39 eV, or 128% of their measured size. Real liners and caps are often amorphous, and ours are crystals."], "members": [{"member": "coincidence interface of Rh(111) with O-terminated α-quartz SiO2(0001)", "note": "For Li as an interstitial, or on a site beside an interstitial Rh atom, at the interface: it probably lies lower just beyond the searched zone, so it may not stay at the interface.", "r²SCAN": -2.63, "PBEsol": -2.9, "RPBE": -3.05}, {"member": "coincidence interface of Rh(111) with Ti-terminated TiN(111)", "note": "For Li in place of Rh, with one Rh vacancy, at the interface: the host can rebuild around it into a structure that is 0.70 eV lower in r²SCAN, at the relaxations' settings. That was set aside, so its forms here are only metastable, and a route through rebuilt ones might have a lower top.", "r²SCAN": -0.13, "PBEsol": -0.15, "RPBE": -0.14}, {"member": "coincidence interface of Rh(111) with β-Si3N4(0001)", "note": "For Li as an interstitial, or on a site beside an interstitial Rh atom, at the interface: it probably lies lower just beyond the searched zone, so it may not stay at the interface.", "r²SCAN": -1.04, "PBEsol": -1.17, "RPBE": -0.96}], "agreement": {"margin": 0.05, "all methods": {"on_each_member's_sign": {"agree": 3, "disagree": 0}, "on_each_pair's_order": {"agree": 3, "disagree": 0}}, "PBEsol against r²SCAN": {"on_each_member's_sign": {"agree": 3, "disagree": 0}, "on_each_pair's_order": {"agree": 3, "disagree": 0}, "mean_difference": -0.14, "mean_absolute_difference_as_percent_of_the_mean_size": 11.1, "mean_absolute_difference_in_changes_between_members_as_percent_of_their_mean_size": 10.0}, "RPBE against r²SCAN": {"on_each_member's_sign": {"agree": 3, "disagree": 0}, "on_each_pair's_order": {"agree": 3, "disagree": 0}, "mean_difference": -0.117, "mean_absolute_difference_as_percent_of_the_mean_size": 13.4, "mean_absolute_difference_in_changes_between_members_as_percent_of_their_mean_size": 20.0}}}, {"quantity": "activation energy in the easiest direction less the perfect crystal's, in eV"}, {"quantity": "activation energy of that mover's dilute flux in the easiest direction less the perfect crystal's, in eV (with the segregation energy counted)"}]}